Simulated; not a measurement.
{"property": "segregation of a dopant, solute or vacancy to a planar fault", "host": "SiC", "host_structure": "4H", "fault": "quadruple Shockley stacking fault (4,4) on (0 0 0 1)", "guest": "P on a site of C, at a charge of +1", "series": ["Guests on sites of C at the quadruple Shockley stacking fault (4,4) on (0 0 0 1) in 4H-SiC"], "definition": "A segregation energy is that of the cell with the guest at a site, less that with it at the reference, 13.5 Å from the fault's middle. A negative one means that the fault binds the guest. The fault's numbers are Zhdanov's, counted towards the Si face. The cell has a uniform background of opposite charge, and no free carriers. The record is for this charge alone, which needn't be the stable one. The fault is polar: in r²SCAN an electron's potential energy steps by −0.251 eV across it, as the height rises towards the cation face. So a positive guest lies 0.251 eV higher anywhere above the fault, until free carriers screen the step. Its energies are shifted to count from the crystal on the other side, with the repeated cell's own field taken out. Every method takes r²SCAN's step, so they agree more than they otherwise would. The perfect crystal has two unlike sites, and the reference is the lower, which is cubic. Far from the fault the hexagonal one lies 0.012 eV higher in r²SCAN, and that much of such a site's energy isn't the fault's doing.", "method": "r²SCAN in VASP 6.6.1, with plane waves and PAW, in a fixed periodic cell of 288 sites, in which the faults lie 30 Å apart and the guest 10.7 Å from its images. The learned potential PET-MAD, which knows no charge, relaxed 24 starts, with the guest or its neighbours pushed off each site. r²SCAN relaxed every atom, from each ideal site, shaken and without symmetry. It took the PAW files C, Si and P, and our own optimiser moved the atoms. Any Bader charges are critic2's, on VASP's grid, and any moments are within the PAW spheres. The plane waves had a cutoff of 500 eV, with Gaussian smearing of 0.01 eV, and energies are taken to zero width. The k-mesh was 2×2×1, shifted off Γ. Each final structure was run with and without spin, unless it had closed shells and a gap of over 0.4 eV, and the lower state kept. HSE06 and PBEsol repeated the main sites as single points on r²SCAN's structures, at 500 and 500 eV. The structures were scaled by 1.001 for PBEsol, which brings the pure host to that functional's own volume. HSE06 began from r²SCAN's spin, at the one k-point (¼, ¼, ¼) and with a coarser grid for the orbitals, and its energies add r²SCAN's change from those to its own mesh and grid. There is no spin–orbit coupling, and no vibration or temperature. Neighbours are listed out to 2.30 Å, or to 1.22 times the nearest one's distance if that is more. The clean fault's and the perfect crystal's values are from smaller cells, with their own meshes and cutoffs. VASP's warning BRMIX is harmless where it comes from starting a charged cell with neutral atoms' densities.", "known_errors": "No segregation energy has been checked against a measurement. Wider or longer cells moved ten guests' energies by 0.003 eV (3%) on average, and at most by 0.019. A search with about three times the starts, and harder shakes, changed one of 32 cases drawn at random by over 0.01 eV: an interstitial H, by 0.08. None of those guests had a lone pair. Any checks and tests that are quoted were made in another program, our DFT code, on like cells. On 33 cases in semiconductors, the two programs' segregation energies differed on average by 0.005 eV (2%) in r²SCAN and 0.004 (2%) in HSE06, and at most by 0.04 of 1.5 eV.", "segregation_energy_on_the_site_nearest_the_fault's_middle_eV": {"r2SCAN": 0.143, "HSE06": 0.148, "PBEsol": 0.147}, "agreement": "The methods agree on the sign. They span 0.005, or 3% of their mean size.", "lowest_site_near_the_fault": {"height_ang": -4.09, "segregation_energy_eV": {"r2SCAN": 0.098, "HSE06": 0.097, "PBEsol": 0.104}}, "sites": [{"height_ang": 0.95, "segregation_energy_eV": {"r2SCAN": 0.143, "HSE06": 0.148, "PBEsol": 0.147}, "r2SCAN": {"without_the_guest": {"stacking": "hexagonal", "neighbours_ang": "3 Si at 1.883, 1 Si at 1.893"}, "neighbours_ang": "3 Si at 2.140, 1 Si at 2.157", "move_off_the_site_ang": 0.0, "bader_charge_e": -2.0, "gap_on_a_mesh_that_misses_the_band_edges_eV": 2.15}}, {"height_ang": -1.58, "segregation_energy_eV": {"r2SCAN": 0.159, "HSE06": 0.161, "PBEsol": 0.16}, "r2SCAN": {"without_the_guest": {"stacking": "cubic", "neighbours_ang": "4 Si at 1.885"}, "neighbours_ang": "4 Si at 2.143", "move_off_the_site_ang": 0.02, "bader_charge_e": -2.1, "gap_on_a_mesh_that_misses_the_band_edges_eV": 2.12}}, {"height_ang": 3.46, "segregation_energy_eV": {"r2SCAN": 0.134}, "r2SCAN": {"without_the_guest": {"stacking": "cubic", "neighbours_ang": "4 Si at 1.884"}, "neighbours_ang": "3 Si at 2.140, 1 Si at 2.152", "move_off_the_site_ang": 0.02, "bader_charge_e": -2.0, "gap_on_a_mesh_that_misses_the_band_edges_eV": 2.02}}, {"height_ang": -4.09, "segregation_energy_eV": {"r2SCAN": 0.098, "HSE06": 0.097, "PBEsol": 0.104}, "r2SCAN": {"without_the_guest": {"stacking": "cubic", "neighbours_ang": "3 Si at 1.883, 1 Si at 1.888"}, "neighbours_ang": "3 Si at 2.140, 1 Si at 2.147", "move_off_the_site_ang": 0.01, "bader_charge_e": -2.0, "gap_on_a_mesh_that_misses_the_band_edges_eV": 2.06}}, {"height_ang": 13.52, "role": "the reference", "stands_at_eV": 0.251, "r2SCAN": {"without_the_guest": {"stacking": "cubic", "neighbours_ang": "4 Si at 1.885"}, "neighbours_ang": "3 Si at 2.143, 1 Si at 2.149", "move_off_the_site_ang": 0.03, "bader_charge_e": -2.1, "gap_on_a_mesh_that_misses_the_band_edges_eV": 2.42}}, {"height_ang": -14.15, "segregation_energy_eV": {"r2SCAN": 0.012}, "r2SCAN": {"without_the_guest": {"stacking": "hexagonal", "neighbours_ang": "3 Si at 1.883, 1 Si at 1.892"}, "neighbours_ang": "3 Si at 2.140, 1 Si at 2.157", "move_off_the_site_ang": 0.0, "bader_charge_e": -2.0, "gap_on_a_mesh_that_misses_the_band_edges_eV": 2.49}}], "clean_fault_r2SCAN": {"energy_mJ_per_m2": -4.2, "expansion_along_the_normal_ang": -0.015, "volume_for_each_site_ang3": 10.31}, "perfect_crystal_r2SCAN": {"space_group": "P6_3mc (186)", "unstrained_cell_to_which_the_indices_refer": {"a_ang": 3.076, "b_ang": 3.076, "c_ang": 10.071, "alpha": 90.0, "beta": 90.0, "gamma": 120.0}, "bulk_modulus_at_fixed_shape_and_sites_GPa": 228, "unstrained_gap_on_its_own_denser_mesh_eV": 2.61}, "structures_r2SCAN": {"about": "The atoms are those nearest the guest, in Å from it, with z along the fault's normal.", "cell_ang": [[9.228, -5.328, 0.0], [0.0, 10.655, 0.0], [0.0, 0.0, 30.199]], "at_a_height_of_0.95_ang": ["P 0.000 0.000 0.000", "Si -1.744 -1.007 0.722", "Si 0.000 2.014 0.722", "Si 1.744 -1.007 0.722", "Si 0.000 0.000 -2.157", "C 1.558 2.708 0.001", "C 3.124 -0.005 0.001", "C -1.566 -2.703 0.001", "C 1.566 -2.703 0.001", "C -3.124 -0.005 0.001", "C -1.558 2.708 0.001", "C -1.564 -0.903 2.566", "C 0.000 1.806 2.566", "C 1.564 -0.902 2.566", "C 0.000 1.806 -2.577", "C 1.564 -0.903 -2.577", "C -1.564 -0.903 -2.577"], "at_the_reference": ["P 0.000 0.000 0.000", "Si -1.740 1.005 0.746", "Si 0.000 -2.009 0.746", "Si 1.740 1.005 0.746", "Si 0.000 0.000 -2.149", "C -1.567 -0.905 -2.535", "C 0.000 1.810 -2.535", "C 1.567 -0.905 -2.535", "C 1.563 2.706 0.026", "C 3.125 0.001 0.026", "C -1.562 -2.706 0.026", "C 1.562 -2.706 0.026", "C -3.124 0.001 0.026", "C -1.562 2.706 0.026", "C -1.564 0.903 2.596", "C 0.000 -1.806 2.596", "C 1.565 0.903 2.596", "Si 0.000 0.000 3.183"]}, "run_times": ["r²SCAN relaxation of the perfect crystal, in VASP (8 atoms): 614 s on 16 vCPUs (AMD EPYC).", "r²SCAN relaxation of a fault, with single points of it and of the perfect crystal, in VASP, 2 runs (24 to 48 atoms): 314 to 863 s each on 32 vCPUs (AMD EPYC).", "a search of a guest's sites and forms on the learned potential PET-MAD (288 atoms): 149 s on 16 vCPUs (Intel Xeon).", "r²SCAN runs of the wide cell without a guest, in VASP, 2 runs (288 atoms): 845 to 7,071 s each on 32 vCPUs (AMD EPYC).", "r²SCAN relaxation and single point of a guest at one site, in VASP, 6 runs (288 atoms): 3,811 to 6,236 s each on 32 vCPUs (AMD EPYC, Intel Xeon).", "HSE06 single points on r²SCAN's structures, in VASP, 4 runs (288 atoms): 2,446 to 3,190 s each on 32 vCPUs (AMD EPYC).", "PBEsol search for the perfect crystal's volume, in VASP (8 atoms): 41 s on 16 vCPUs (AMD EPYC).", "PBEsol single points on r²SCAN's structures, in VASP, 4 runs (288 atoms): 468 to 637 s each on 32 vCPUs (AMD EPYC)."]}